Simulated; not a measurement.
{"formula": "Hf4GeAs7", "space_group": "Pm", "property": "Bader charges", "method": {"name": "r²SCAN, with Bader's analysis of the density", "program": "our DFT code", "known_error": "In our tests on over 100 crystals, our DFT code's and VASP's mean charges of an element differed by 0.01 e in the median, and by about 0.3 e at most, in perchlorates, where our DFT code's match a calculation with all the electrons."}, "notes": ["Sites are numbered by element in the order of the structure's list, and are given only where an element's atoms differ by 0.05 e or more.", "A Bader charge is not an oxidation state: in a salt it's usually smaller, and in an alloy it also counts how the atoms share the space.", "Our own script averages the atoms' charges, and gives any maximum of the density on a bond between two like atoms of a non-metal or metalloid to those atoms.", "Electrons between the atoms, as in an electride, count as an atom's unless the density has a maximum there.", "The values leave out spin–orbit coupling."], "values": {"mean_charges_e": {"Hf": 1.74, "Ge": -0.37, "As": -0.94}, "charges_of_unlike_sites_e": {"As1": -1.14, "As2": -1.14, "As3": -0.6, "As4": -0.84, "As5": -1.12, "As6": -0.62, "As7": -1.14}, "mean_basin_volumes_Å3": {"Hf": 13.5, "Ge": 18.0, "As": 21.7}}, "structure": {"cell": {"a": 6.76, "b": 3.67, "c": 9.04, "beta": 90}, "sites": [["Hf", "1a", 0, 0, 0], ["Hf", "1a", 0.4949, 0, 0.819], ["Hf", "1b", 0.0417, 0.5, 0.4949], ["Hf", "1b", 0.5423, 0.5, 0.3244], ["Ge", "1a", 0.3966, 0, 0.1151], ["As", "1a", 0.3516, 0, 0.5118], ["As", "1a", 0.8521, 0, 0.3081], ["As", "1a", 0.8907, 0, 0.7024], ["As", "1b", 0.1604, 0.5, 0.1994], ["As", "1b", 0.1845, 0.5, 0.8082], ["As", "1b", 0.6506, 0.5, 0.6172], ["As", "1b", 0.6786, 0.5, 0.0114]], "relaxed_in": "r²SCAN", "starting_structure": "a guess, made by putting other elements into another crystal's structure, and relaxing or resizing it with learned potentials"}, "ground_state": {"method": "r²SCAN", "program": "our DFT code", "energy_above_hull_meV_per_atom": 5, "magnetic_order": "none"}, "run_times": {"this_property": ["Our DFT code, r²SCAN single point with Bader charges (12 atoms, 396 k-points): 36 s on 16 vCPUs (AMD EPYC)."]}}